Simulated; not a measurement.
{"formula": "NaCm(SO4)2", "space_group": "P-1", "property": "effective masses", "method": {"name": "r²SCAN without spin–orbit coupling or phonons, as the bare bands' conductivity masses, averaged over each edge's carriers at 300 K", "program": "The DFT code and BoltzTraP2 26.3.1"}, "notes": ["A carrier's mass is the harmonic mean over directions.", "The distance to the next band is the least at one k-point, among the states within 0.1 eV of the edge.", "The moments are held in their order, which a real crystal may have lost at 300 K. Another order, even of nearly the same energy, can halve or double a heavy mass.", "Values are capped at 50 mₑ. A heavier mass is only rough, and the interpolation's noise can make it far too light.", "In reality an actinide's 5f bands are much changed by spin–orbit coupling and by correlation, which are left out, so the figures for any edge that is made of them are only a rough guide.", "Coordinates of k are in the reciprocal axes of the conventional cell.", "The remaining notes are on the crystal's structure and ground state.", "Nearly all the compounds of Cm from which the hull is built are copies of like elements' compounds, so a missing competing phase is likelier than usual.", "The gap in r²SCAN is typically 20 to 30% too narrow, by our tests.", "With spin–orbit coupling a gap in r²SCAN is usually too narrow, so it needn't be nearer the real one than the gap without.", "r²SCAN can choose the wrong magnetic order, or give one to a crystal that really has none."], "caution": "Some of these results are doubtful; see the notes after them.", "values": {"electron_mass_mₑ": "over 50", "electron_masses_by_direction_mₑ": {"at 4° from a": "over 50", "at 10° from the normal to the ab plane": "over 50", "normal to the ac plane": "over 50"}, "electron_density_of_states_mass_mₑ": 43, "effective_density_of_conduction_states_at_300_K_per_cm3": 7.1e+21, "conduction_bottom_at": "zone-boundary point k = (0, 0, 0.5)", "distance_to_the_next_conduction_band_of_its_spin_eV": 0.02, "hole_mass_mₑ": 10, "hole_masses_by_direction_mₑ": {"at 14° from c": 4.8, "at 14° from the normal to the ac plane": 18, "at 3° from a": 30}, "hole_density_of_states_mass_mₑ": 13, "effective_density_of_valence_states_at_300_K_per_cm3": 1.1e+21, "valence_top_at": "zone-boundary point k = (0, 0.5, 0)", "distance_to_the_next_valence_band_of_its_spin_eV": 0.02}, "structure": {"cell": {"a": 6.307, "b": 6.922, "c": 7.102, "alpha": 99.13, "beta": 96.22, "gamma": 90.67}, "sites": [["Na", "2i", 0.0598, 0.1929, 0.2864], ["Cm", "2i", 0.3615, 0.6949, 0.2045], ["S", "2i", 0.1321, 0.3171, 0.7855], ["S", "2i", 0.4362, 0.7868, 0.7141], ["O", "2i", 0.0017, 0.16, 0.8413], ["O", "2i", 0.0178, 0.5267, 0.2489], ["O", "2i", 0.2465, 0.2445, 0.6199], ["O", "2i", 0.2863, 0.7917, 0.5392], ["O", "2i", 0.303, 0.3925, 0.9443], ["O", "2i", 0.3108, 0.7941, 0.8789], ["O", "2i", 0.4106, 0.0442, 0.2538], ["O", "2i", 0.4394, 0.3923, 0.3125]], "relaxed_in": "r²SCAN", "starting_structure": "a guess, made by putting other elements into another crystal's structure, with its cell estimated from like compounds, by learned potentials and a fit to DFT's volumes"}, "ground_state": {"method": "r²SCAN", "program": "dft", "energy_above_hull_meV_per_atom": 0, "magnetic_order": "antiferromagnetic", "kind_of_order_is_decided_in_this_method": false}, "notes_on_the_results": {"notes": ["The conduction band comes within 0.02 eV of its bottom at the zone-boundary point k = (0, 0.5, 0) too.", "Electrons, whose edge lies at the zone-boundary point k = (0, 0, 0.5): 420 mₑ at 4° from a, 850 at 10° from the normal to the ab plane and 2000 normal to the ac plane, with a harmonic mean of 740. Their band comes within 0.02 eV of that edge at the zone-boundary point k = (0, 0.5, 0), where the gap counts as direct. Their density-of-states mass, with all bands and valleys, is 43.0 mₑ. At the edge's own wavevector, the next band of its spin lies 0.06 eV higher. Among the states within 0.1 eV of the edge, that vertical distance falls to about 0.02 eV.", "HSE06 puts the conduction bottom at zone-boundary point k = (0.5, −0.5, 0), so the electrons' masses may differ from these.", "HSE06 puts the valence top at zone-boundary point k = (0.5, −0.5, 0), so the holes' masses may differ from these.", "The remaining notes are on the crystal's structure and ground state.", "The magnetic order is undecided, since the lowest states are too close to rank with confidence.", "The gap depends on the order: in r²SCAN and on the same k-points, another state, with a net moment of 7.0 μB per formula unit, has a gap that is 0.17 eV narrower."], "on_the_method": {"known_error": "We have no test on magnets or on bands as narrow as its electrons' and holes', whose masses depend strongly on the functional, and whose real carriers often hop as small polarons."}}, "run_times": {"this_property": ["r²SCAN single point with band energies, 5 runs (24 atoms, 144 k-points, spin-polarised): from 2.6 min (bands at 1 k-point) to 6.5 min (bands at 304 k-points) on 16 vCPUs (Intel Xeon), summing to 23 min.", "BoltzTraP2, band interpolation and Boltzmann transport (24 atoms, 28 bands, 364 irreducible k-points): 7 s on 4 vCPUs (AMD EPYC).", "Together these used 6.2 vCPU-hours."]}}